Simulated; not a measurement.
{"property": "segregation of a dopant, solute or vacancy to a planar fault", "host": "BAs", "host_structure": "zinc-blende", "fault": "coherent twin boundary on (1 1 1)", "guest": "Sb on a site of B, neutral", "series": ["Guests on sites of B at the coherent twin boundary on (1 1 1) in zinc-blende BAs"], "definition": "A segregation energy is that of the cell with the guest at a site, less that with it at the reference, 7.3 Å from the fault's middle. A negative one means that the fault binds the guest. The twin is a rotated one, which keeps the crystal's polarity. The record is for this charge alone, which needn't be the stable one.", "method": "r²SCAN in VASP 6.6.1, with plane waves and PAW, in a fixed periodic cell of 288 sites, in which the faults lie 17 Å apart and the guest 11.7 Å from its images. The learned potential PET-MAD, which knows no charge, relaxed 24 starts, with the guest or its neighbours pushed off each site. r²SCAN relaxed every atom, from each ideal site, and from six pushes of the guest or a neighbour, shaken and without symmetry. It took the PAW files As, B and Sb_GW, and our own optimiser moved the atoms. Any Bader charges are critic2's, on VASP's grid, and any moments are within the PAW spheres. The plane waves had a cutoff of 400 eV, with Gaussian smearing of 0.01 eV, and energies are taken to zero width. The k-mesh was 2×2×1, shifted off Γ. Each final structure was run with and without spin, unless it had closed shells and a gap of over 0.4 eV, and the lower state kept. HSE06 and PBEsol repeated the main sites as single points on r²SCAN's structures, at 400 and 400 eV. The structures were scaled by 0.998 for PBEsol, which brings the pure host to that functional's own volume. HSE06 began from r²SCAN's spin, at the one k-point (¼, ¼, ¼) and with a coarser grid for the orbitals, and its energies add r²SCAN's change from those to its own mesh and grid. There is no spin–orbit coupling, and no vibration or temperature. Neighbours are listed out to 2.53 Å, or to 1.22 times the nearest one's distance if that is more. The clean fault's and the perfect crystal's values are from smaller cells, with their own meshes and cutoffs.", "known_errors": "No segregation energy has been checked against a measurement. Wider or longer cells moved ten guests' energies by 0.003 eV (3%) on average, and at most by 0.019. A search with about three times the starts, and harder shakes, changed one of 32 cases drawn at random by over 0.01 eV: an interstitial H, by 0.08. None of those guests had a lone pair. Any checks and tests that are quoted were made in another program, our DFT code, on like cells. On 33 cases in semiconductors, the two programs' segregation energies differed on average by 0.005 eV (2%) in r²SCAN and 0.004 (2%) in HSE06, and at most by 0.04 of 1.5 eV.", "segregation_energy_on_the_site_nearest_the_fault's_middle_eV": {"r2SCAN": -0.009, "HSE06": -0.025, "PBEsol": 0.006}, "agreement": "A method is within 0.01 of zero, so the sign is unsure. They span 0.031, or 232% of their mean size.", "lowest_site_near_the_fault": {"height_ang": 1.74, "segregation_energy_eV": {"r2SCAN": -0.389, "HSE06": -0.423, "PBEsol": -0.364}}, "sites": [{"height_ang": -1.05, "segregation_energy_eV": {"r2SCAN": -0.009, "HSE06": -0.025, "PBEsol": 0.006}, "r2SCAN": {"without_the_guest": {"stacking": "hexagonal", "neighbours_ang": "3 As at 2.073, 1 As at 2.094"}, "neighbours_ang": "3 As at 2.518, 1 As at 2.694", "move_off_the_site_ang": 0.3, "bader_charge_e": 0.5, "gap_on_a_mesh_that_misses_the_band_edges_eV": 0.45}}, {"height_ang": 1.74, "segregation_energy_eV": {"r2SCAN": -0.389, "HSE06": -0.423, "PBEsol": -0.364}, "r2SCAN": {"without_the_guest": {"stacking": "cubic", "neighbours_ang": "1 As at 2.069, 3 As at 2.074"}, "neighbours_ang": "3 As at 2.519, 1 As at 2.691", "move_off_the_site_ang": 0.29, "bader_charge_e": 0.5, "gap_on_a_mesh_that_misses_the_band_edges_eV": 0.76}}, {"height_ang": -3.81, "segregation_energy_eV": {"r2SCAN": 0.077}, "r2SCAN": {"without_the_guest": {"stacking": "cubic", "neighbours_ang": "4 As at 2.073"}, "neighbours_ang": "3 As at 2.506, 1 As at 2.654", "move_off_the_site_ang": 0.25, "bader_charge_e": 0.5, "gap_on_a_mesh_that_misses_the_band_edges_eV": 0.49}}, {"height_ang": 4.5, "segregation_energy_eV": {"r2SCAN": 0.02}, "r2SCAN": {"without_the_guest": {"stacking": "cubic", "neighbours_ang": "4 As at 2.072"}, "neighbours_ang": "3 As at 2.516, 1 As at 2.655", "move_off_the_site_ang": 0.25, "bader_charge_e": 0.5, "gap_on_a_mesh_that_misses_the_band_edges_eV": 0.48}}, {"height_ang": -6.57, "segregation_energy_eV": {"r2SCAN": -0.003}, "r2SCAN": {"without_the_guest": {"stacking": "cubic", "neighbours_ang": "4 As at 2.073"}, "neighbours_ang": "2 As at 2.511, 1 As at 2.519, 1 As at 2.633", "move_off_the_site_ang": 0.22, "bader_charge_e": 0.5, "gap_on_a_mesh_that_misses_the_band_edges_eV": 0.5}}, {"height_ang": 7.27, "role": "the reference", "stands_at_eV": 0.0, "r2SCAN": {"without_the_guest": {"stacking": "cubic", "neighbours_ang": "4 As at 2.073"}, "neighbours_ang": "2 As at 2.512, 1 As at 2.521, 1 As at 2.630", "move_off_the_site_ang": 0.22, "bader_charge_e": 0.5, "gap_on_a_mesh_that_misses_the_band_edges_eV": 0.49}}], "change_in_the_fault's_energy_for_each_percent_of_those_sites_mJ_per_m2": {"about": "It's an estimate for dilute guests spread at random, with no segregation. One part sums the energies on the 4 atomic planes of B nearest the fault, and is uncertain by about 0.3, from the reference alone. The other is from the fault's own stress, as each per cent changes the lattice by +0.31%, taken as alike along all axes.", "r2SCAN": -1.3, "its_parts": {"from_the_sites": -4.8, "from_the_lattice": 3.6}}, "relaxation_volume_at_the_reference_from_the_cell's_pressure_r2SCAN_ang3": 25.5, "clean_fault_r2SCAN": {"energy_mJ_per_m2": 15.7, "expansion_along_the_normal_ang": 0.021, "volume_for_each_site_ang3": 13.73}, "perfect_crystal_r2SCAN": {"space_group": "F-43m (216)", "unstrained_cell_to_which_the_indices_refer": {"a_ang": 4.787, "b_ang": 4.787, "c_ang": 4.787, "alpha": 90.0, "beta": 90.0, "gamma": 90.0}, "bulk_modulus_at_fixed_shape_and_sites_GPa": 142, "unstrained_gap_on_its_own_denser_mesh_eV": 1.4}, "structures_r2SCAN": {"about": "The atoms are those nearest the guest, in Å from it, with z along the fault's normal.", "cell_ang": [[10.154, -5.862, 0.0], [0.0, 11.725, 0.0], [0.0, 0.0, 33.204]], "at_a_height_of_-1.05_ang": ["Sb 0.000 0.000 0.000", "As 0.005 -2.244 -1.142", "As -1.941 1.127 -1.142", "As 1.946 1.123 -1.138", "As 0.007 0.003 2.694", "B 0.006 -2.036 2.583", "B -1.760 1.023 2.583", "B 1.772 1.023 2.583", "B -1.712 -2.993 -0.313", "B -3.448 0.013 -0.313", "B 1.723 -2.993 -0.313", "B -1.731 2.988 -0.313", "B 1.740 2.988 -0.312", "B 3.458 0.013 -0.312", "B 0.005 -1.995 -3.163", "B -1.726 1.002 -3.163", "B 1.733 1.001 -3.161", "As -3.382 0.016 1.796", "As -1.677 -2.937 1.796"], "at_the_reference": ["Sb 0.000 0.000 0.000", "As 0.210 -2.385 -0.760", "As 2.168 1.023 -0.756", "As 0.224 -0.121 2.508", "As -2.130 1.241 -0.916", "B -3.308 -0.106 0.049", "B -1.553 2.932 0.050", "B -1.557 0.909 -2.837", "B -1.531 -1.105 2.886", "B -1.532 -3.093 0.043", "B 0.198 1.891 2.887", "B 1.919 2.888 0.044", "B 0.187 -2.095 -2.790", "B 1.914 0.901 -2.789", "B 1.926 -3.098 0.051", "B 3.650 -0.105 0.052", "B 1.947 -1.116 2.892", "As -3.191 -0.102 2.123"]}, "run_times": ["r²SCAN relaxation of the perfect crystal, in VASP (2 atoms): 78 s on 16 vCPUs (AMD EPYC).", "r²SCAN relaxation of a fault, with single points of it and of the perfect crystal, in VASP (24 atoms): 210 s on 32 vCPUs (AMD EPYC).", "a search of a guest's sites and forms on the learned potential PET-MAD (288 atoms): 233 s on 16 vCPUs (AMD EPYC).", "r²SCAN runs of the wide cell without a guest, in VASP, 2 runs (288 atoms): 1,182 to 4,587 s each on 32 vCPUs (AMD EPYC, Intel Xeon).", "r²SCAN relaxation and single point of a guest at one site, in VASP, 42 runs (288 atoms): 4,593 to 25,019 s each on 32 vCPUs (AMD EPYC, Intel Xeon).", "HSE06 single points on r²SCAN's structures, in VASP, 3 runs (288 atoms): 5,753 to 7,502 s each on 32 vCPUs (AMD EPYC).", "PBEsol search for the perfect crystal's volume, in VASP (2 atoms): 12 s on 16 vCPUs (AMD EPYC).", "PBEsol single points on r²SCAN's structures, in VASP, 3 runs (288 atoms): 506 to 1,723 s each on 32 vCPUs (AMD EPYC, Intel Xeon)."]}